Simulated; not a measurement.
{"solid": "Zn3N2", "about": "A crystal that was tested as a rival to conductors in their atomic layer deposition. It may be unstable, or no solid at these temperatures. It was relaxed from a database's structure, with no shaking. No other forms were searched, so this needn't be the lowest or the usual one.", "method": "Plane-wave PAW DFT, with no Hubbard U or spin–orbit coupling. rev-vdW-DF2 made the structures, and the other functionals are single points on those. Each energy had a search for lower electronic states, and is extrapolated to no smearing. optB88-vdW is close kin to rev-vdW-DF2, so their agreement shows little, and RPBE has no dispersion, which leaves layered and molecular crystals strained or unbound. Every functional's thermal terms come from rev-vdW-DF2's harmonic phonons (by phonopy), at a fixed volume, with no electronic, magnetic or configurational entropy. Melting, sublimation and other changes of phase are ignored.", "lab_check": "This sort of solid hasn't been checked against measurements here.", "formation_in_eV_an_atom": {"from": "solid Zn and N₂ as an ideal gas at 1 bar", "static_energy": {"rev-vdW-DF2": 0.035, "r²SCAN+rVV10": -0.07, "optB88-vdW": 0.005, "RPBE": 0.242}, "agreement_on_that": "The methods do not agree on the sign, and range over 0.31 eV an atom, or 589% of their mean.", "enthalpy_at_298_K": {"rev-vdW-DF2": 0.03, "r²SCAN+rVV10": -0.074, "optB88-vdW": 0.001, "RPBE": 0.237}, "free_energy_at_200_°C": {"rev-vdW-DF2": 0.212, "r²SCAN+rVV10": 0.108, "optB88-vdW": 0.182, "RPBE": 0.419}, "free_energy_at_300_°C": {"rev-vdW-DF2": 0.25, "r²SCAN+rVV10": 0.145, "optB88-vdW": 0.22, "RPBE": 0.457}, "free_energy_at_400_°C": {"rev-vdW-DF2": 0.286, "r²SCAN+rVV10": 0.182, "optB88-vdW": 0.257, "RPBE": 0.494}}, "in_rev-vdW-DF2": {"space_group": "Ia-3 (206)", "volume_in_Å³_an_atom": 11.73, "shortest_distances_in_Å": {"N–N": 3.333, "N–Zn": 2.0, "Zn–Zn": 2.712}, "structure": {"cell": {"a_Å": 8.479, "b_Å": 8.479, "c_Å": 8.479, "alpha": 109.471, "beta": 109.471, "gamma": 109.471}, "fractional_positions": "Zn 0.0284 0.0498 0.2782; Zn 0.2218 0.2716 0.7502; Zn 0.4716 0.7498 0.0214; Zn 0.2284 0.4502 0.4786; Zn 0.4786 0.2284 0.4502; Zn 0.0498 0.2782 0.0284; Zn 0.7502 0.2218 0.2716; Zn 0.7498 0.0214 0.4716; Zn 0.0214 0.4716 0.7498; Zn 0.2716 0.7502 0.2218; Zn 0.2782 0.0284 0.0498; Zn 0.4502 0.4786 0.2284; Zn 0.2502 0.9786 0.5284; Zn 0.2498 0.7782 0.7284; Zn 0.9502 0.7218 0.9716; Zn 0.5214 0.7716 0.5498; Zn 0.7716 0.5498 0.5214; Zn 0.5284 0.2502 0.9786; Zn 0.7782 0.7284 0.2498; Zn 0.9716 0.9502 0.7218; Zn 0.9786 0.5284 0.2502; Zn 0.7284 0.2498 0.7782; Zn 0.7218 0.9716 0.9502; Zn 0.5498 0.5214 0.7716; N 0.4811 0.2500 0.7311; N 0.7689 0.0189 0.7500; N 0.7500 0.7689 0.0189; N 0.7311 0.4811 0.2500; N 0.2500 0.7311 0.4811; N 0.0189 0.7500 0.7689; N 0.5189 0.7500 0.2689; N 0.2311 0.9811 0.2500; N 0.2500 0.2311 0.9811; N 0.2689 0.5189 0.7500; N 0.7500 0.2689 0.5189; N 0.9811 0.2500 0.2311; N 0.0000 0.0000 0.5000; N 0.0000 0.5000 0.0000; N 0.5000 0.0000 0.0000; N 0.5000 0.5000 0.5000"}, "phonons": {"atoms_in_the_supercell": 40, "highest_in_cm⁻¹_with_no_LO–TO_splitting": 575, "zero_point_energy_in_eV_an_atom": 0.049, "entropy_at_298_K_in_J/K_a_mole_of_formula_units": 134.3}}, "Kohn–Sham_gap_in_eV_on_the_k-mesh,_which_can_miss_the_band_edges_or_a_crossing": {"rev-vdW-DF2": 0.0, "r²SCAN+rVV10": 0.05, "optB88-vdW": 0.0, "RPBE": 0.0}, "run_times": ["rev-vdW-DF2 relaxation of a crystal (40 atoms): 12 s on 16 vCPUs (AMD EPYC).", "rev-vdW-DF2 single point, with a search for lower electronic states (40 atoms): 22 s on 16 vCPUs (AMD EPYC).", "r²SCAN+rVV10 single point, with a search for lower electronic states (40 atoms): 33 s on 16 vCPUs (AMD EPYC).", "optB88-vdW single point, with a search for lower electronic states (40 atoms): 25 s on 16 vCPUs (AMD EPYC).", "RPBE single point, with a search for lower electronic states (40 atoms): 20 s on 16 vCPUs (AMD EPYC).", "rev-vdW-DF2 forces for phonopy's finite displacements, in the DFT code (40 atoms): 69 s on 16 vCPUs (AMD EPYC)."]}